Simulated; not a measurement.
{"reaction": "Hf(CH3O)4 + Si2H6 → HfH(CH3O)3 + CH3OSiH2SiH3", "what": "Exchange of ligands in the gas: CH3O on Hf changes places with H on the Si of Si2H6.", "about": "One reaction of two uncharged molecules in the gas. The first is a precursor for atomic layer or chemical vapour deposition, a fragment of one or the product of its earlier exchanges, and the other a co-reactant, etchant, by-product or radical that it may meet. Such reactions run where doses overlap, and are only analogues of those on a surface. The reaction was listed by rule, so the same pair may react faster in another way, and its molecules may never have been made. Each is taken as a monomer, though some, such as BH3 and many of Al's, dimerise. Formulas show which atoms are joined, and no multiple bonds.", "method": {"program": "PySCF 2.15.1, in Gaussian basis sets with density fitting. Elements beyond Kr have scalar-relativistic core potentials, and lighter ones no relativity.", "search": "The learned potential OrbMol-v2 searched each molecule's shapes, conformers and spins. It sought the path from random guesses with the bonds half made, and by drawing the free molecules together, and followed each saddle down on both sides. Isomers of one complex are taken to interconvert freely.", "structures": "The lowest few forms of each molecule and the lowest path's saddles were relaxed in ωB97X-D3(BJ), in def2-TZVP with def2-SVP on C and H. So were that path's intermediates, and the reactants' complex and the deepest one where the potential binds them by over 34 kJ/mol, in one whole spin. That functional also gave the harmonic vibrations (by finite differences), the dipoles, the Mayer bond orders and the Hirshfeld charges, whose free atoms are spherical, spin-restricted Hartree–Fock ones.", "energies": "Single points on those structures in def2-TZVPD, with no counterpoise correction. ωB97M-V is the main method, and each molecule has the spin that is lowest in it. Open shells are unrestricted, and so is a singlet saddle, pair's complex or molecule with a partly filled d shell, where ωB97X-D3(BJ) finds that lower. Those states were tested for stability only in that functional, from which the others start. The d⁰ molecules of Cr, Ru and Os were tested too, unless a doubt says otherwise, but are taken as open shells only where all four functionals prefer that by 8 kJ/mol or more, since exact exchange favours it. Other singlet molecules are restricted and untested. r²SCAN has no exact exchange, and usually puts barriers too low. Spin–orbit coupling is left out, but for the levels of free O, OH and halogen atoms, which are from separate first-order PBE0 runs in our DFT code.", "CCSD(T)": "On restricted Hartree–Fock orbitals with a frozen core, in def2-TZVPP, plus MP2's change on going to def2-QZVPP. It isn't extrapolated to a complete basis. Transition metals' outer s and p shells, and the d shells of Ga to Br and In to I, are correlated in these valence bases with no counterpoise correction, which overbinds their saddles and complexes (by up to 26 kJ/mol, or 39%, in a few tests in MP2).", "thermal_terms": "Ideal gases at 1 bar, of rigid rotors with unscaled harmonic vibrations, each in one conformer. The entropy of modes under about 100 cm⁻¹ is damped by Grimme's formula. All the methods share these terms.", "rates": "Transition-state theory from the free reactants over each saddle, with Eckart's tunnelling. That is in series with their meeting, as hard spheres 5 Å across, and with the products' parting, by detailed balance with such a meeting (or for a single product, with its falling apart at kT/h). They're forward rates, in the limit of high pressure, with any complex in a steady state. An error of 10 kJ/mol changes one eightfold at 300 °C. The shared entropies' error can be tenfold too, and isn't in the spread."}, "known_errors": ["Against measurements on small molecules, ωB97M-V missed three of our five marks. Its reaction enthalpies are off by 7 kJ/mol on average (8%) in 27 cases with no transition metal, which passed, and by 20 (24%) in 14 with one, which missed. Its 16 rates of abstraction are off threefold on average, which passed. Its 12 other rates are off twentyfold, and their changes between like cases by 106%, which missed. The worst are its only two of transition metals: Ti(NMe2)4 with NH3 is ten million times too slow, for no known reason, and Fe(CO)4 with H2, which changes spin, 20,000 times too fast. Its 20 activation energies are off by 7 kJ/mol (42%), which missed. In that order CCSD(T), which lacks that Ti case, is off by 6%, 16%, elevenfold, eightfold and 21%. Four more cases have no calculated rate. Nearly all the rates are of silanes and germanes, and none is of Mo, W, Ru, Rh or Ir, nor of an exchange between centres, a silylation, an addition to an oxo or a transfer of O.", "In 47 random cases with a rate, most of them small, a separate search from other random starts gave one over ten times higher in 1 (2%), by 300,000 times, and over ten times lower in 2.", "DFT refines only the potential's lowest saddle for a stage, unless that fails. "], "molecules": {"Hf(CH3O)4": {"spin": "singlet", "reacting_bonds": ["Hf–O 1.93 Å, order 0.98"], "charges_e": ["Hf +0.88"], "dipole_D": 0.02, "symmetry_number": 12}, "Si2H6": {"spin": "singlet", "reacting_bonds": ["Si–H 1.49 Å, order 0.95"], "charges_e": ["Si +0.20"], "dipole_D": 0.0, "symmetry_number": 6}, "HfH(CH3O)3": {"spin": "singlet", "reacting_bonds": ["Hf–H 1.87 Å, order 0.95"], "charges_e": ["Hf +0.79"], "dipole_D": 2.86, "symmetry_number": 3}, "CH3OSiH2SiH3": {"spin": "singlet", "reacting_bonds": ["Si–O 1.65 Å, order 1.14"], "charges_e": ["Si +0.29"], "dipole_D": 1.21, "symmetry_number": 1}}, "reaction_enthalpy_at_298_K_kJ_mol": {"ωB97M-V": 77.0, "PW6B95-D3(BJ)": 82.9, "PBE0-D3(BJ)": 82.7, "r²SCAN-D4": 84.5, "CCSD(T)": 83.8, "range": "7.5 kJ/mol, 9% of their mean size", "signs": "agree"}, "of_which_zero_point_kJ_mol": 1.4, "reaction_entropy_at_298_K_J_mol_K": 19.0, "ωB97M-V_reaction_free_energy_at_1_bar_kJ_mol": {"100 °C": 69.2, "200 °C": 66.2, "300 °C": 63.0, "400 °C": 59.6}, "paths": [{"whole_spin": "singlet", "tries": 248, "path": "The lowest found. A lower one may exist.", "stages": [{"saddle_between": "the reactants' complex and the products' complex, by descents on the potential, whose saddle is like this one", "imaginary_mode_cm-1": "126i", "enthalpy_over_the_free_reactants_at_298_K_kJ_mol": {"ωB97M-V": 32.2, "PW6B95-D3(BJ)": 29.3, "PBE0-D3(BJ)": 29.9, "r²SCAN-D4": 31.4, "range": "2.9 kJ/mol, 9% of their mean size", "signs": "agree"}, "of_which_zero_point_kJ_mol": 9.7, "entropy_at_298_K_J_mol_K": -159.7, "parting": ["Hf–O 2.13 Å, order 0.48", "Si–H 1.63 Å, order 0.60"], "forming": ["Hf–H 2.05 Å, order 0.32", "Si–O 1.84 Å, order 0.63"], "other_bonds_between_the_two": ["Hf–Si 3.09 Å, order 0.14"], "charge_on_the_first_reactants_atoms_e": 0.16, "structure_Å": "Hf 0.00 0.00 0.00; C 0.37 -1.28 -3.05; H -0.55 -1.19 -3.65; H 0.62 -2.36 -2.97; H 1.19 -0.78 -3.59; O 0.19 -0.72 -1.78; C -2.75 0.46 -1.64; H -3.83 0.60 -1.44; H -2.59 -0.50 -2.15; H -2.40 1.29 -2.27; O -2.05 0.45 -0.40; C 2.13 2.53 0.02; H 1.72 3.47 0.41; H 2.46 2.69 -1.02; H 3.01 2.26 0.63; O 1.17 1.52 0.08; C 0.90 -2.37 2.14; H 1.94 -2.17 2.46; H 0.86 -3.39 1.71; H 0.24 -2.33 3.02; O 0.49 -1.42 1.19; Si -2.50 1.48 1.05; H -1.12 0.77 1.54; H -3.90 1.55 0.46; H -2.91 1.36 2.49; Si -1.58 3.60 0.73; H -2.61 4.67 0.87; H -1.01 3.71 -0.64; H -0.49 3.88 1.70"}], "lowest_complexes_found": [{"what": "the products' complex", "enthalpy_over_the_free_reactants_at_298_K_kJ_mol": {"ωB97M-V": 11.2, "PW6B95-D3(BJ)": 20.4, "PBE0-D3(BJ)": 23.5, "r²SCAN-D4": 23.8, "range": "12.6 kJ/mol, 64% of their mean size", "signs": "agree"}, "entropy_at_298_K_J_mol_K": -179.2, "parting": ["Hf–O 2.22 Å, order 0.36", "Si–H 4.24 Å, order 0.00"], "forming": ["Hf–H 1.88 Å, order 0.97", "Si–O 1.74 Å, order 0.79"], "other_bonds_between_the_two": ["O–Si 2.04 Å, order 0.42"], "charge_on_the_first_reactants_atoms_e": 0.2}]}], "rates": {"°C": [100, 200, 300, 400], "log10_rate_constant_cm3_per_molecule_and_s": {"ωB97M-V": [-19.6, -18.1, -17.3, -16.7], "PW6B95-D3(BJ)": [-20.1, -18.0, -17.1, -16.5], "PBE0-D3(BJ)": [-20.1, -18.0, -17.1, -16.5], "r²SCAN-D4": [-20.3, -18.2, -17.3, -16.7], "range": [0.7, 0.2, 0.2, 0.2]}, "ωB97M-V_log10_chance_per_collision": [-10.0, -8.6, -7.9, -7.3], "ωB97M-V_limited_at_300_°C_by": "a saddle", "ωB97M-V_tunnelling_factor_at_the_highest_saddle": [1.0, 1.0, 1.0, 1.0]}, "run_times": ["search over shapes, conformers and spins, with the learned potential OrbMol-v2, 4 runs (8 to 21 atoms): 16 to 63 s each on 4 vCPUs (AMD EPYC, Intel Xeon).", "ωB97X-D3(BJ) relaxations and vibrations, and single points in four functionals, in PySCF, 3 runs (12 to 21 atoms): 173 to 1,650 s each on 8 vCPUs (AMD EPYC).", "ωB97X-D3(BJ) relaxations and vibrations, and single points in four functionals, in PySCF (8 atoms): 60 s on 4 vCPUs (AMD EPYC).", "search for a reaction's path, with the learned potential OrbMol-v2, 2 runs (29 atoms): 1,947 to 2,370 s each on 16 vCPUs (AMD EPYC).", "ωB97X-D3(BJ) saddle search and vibrations, and single points in four functionals, in PySCF (29 atoms): 4,078 s on 16 vCPUs (AMD EPYC).", "ωB97X-D3(BJ) relaxation of a complex, its vibrations, and single points in four functionals, in PySCF (29 atoms): 3,839 s on 16 vCPUs (AMD EPYC).", "CCSD(T) in a triple-zeta basis, and MP2 in that and a quadruple-zeta one, in PySCF, 2 runs (17 to 21 atoms): 2,467 to 6,277 s each on 32 vCPUs (AMD EPYC, Intel Xeon).", "CCSD(T) in a triple-zeta basis, and MP2 in that and a quadruple-zeta one, in PySCF (8 atoms): 59 s on 4 vCPUs (AMD EPYC).", "CCSD(T) in a triple-zeta basis, and MP2 in that and a quadruple-zeta one, in PySCF (12 atoms): 184 s on 8 vCPUs (AMD EPYC)."]}